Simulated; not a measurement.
{"formula": "Li4MgGe2S7", "space_group": "Cc", "property": "orbital make-up of the electronic states", "method": {"name": "r²SCAN, with Löwdin's projections of the states", "program": "our DFT code", "known_error": "In our tests on 61 crystals, our DFT code and VASP agreed within 0.05 eV on a centre and 1 point on a share nine times in ten, but another choice of orbitals often changes a share by 10 to 60% of itself, and typically moves a centre by 0.1 eV, or by 0.3 for an early metal's d and 0.7 for a metal's p."}, "notes": ["Our DFT code projects the states on free atoms' orbitals, made orthogonal by Löwdin's method, and our own script averages over energy, so counts and shares are approximate.", "A shell's centre is the mean energy of the middle 80% of its filled states, over all its element's atoms, and its marks are the means around their 10% and 90% points. Its count includes its share of the bonds, so a formally empty shell has one too.", "Energies are from the valence-band top, and states are counted down to −17 eV. A shell may have gaps between its marks, so its centre is a mean and needn't be a level. Weight in a distant band can pull a mark far out, and the centre too.", "The shares of the highest filled and the lowest empty state are means over any states that are degenerate with them. Those within 0.3 eV can differ, since a flatter band nearby can outweigh that state.", "The rest of the states lies in shells that aren't named, such as most elements' outer s, or in no orbital, as between the atoms. Most metals' empty p shells aren't projected on, so their neighbours' counts and shares take in part of that weight.", "The remaining notes are on the crystal's structure and ground state.", "The gap in r²SCAN is typically 20 to 30% too narrow, by our tests."], "structure": {"cell": {"a": 16.782, "b": 6.806, "c": 10.123, "beta": 93.76}, "sites": [["Li", "4a", 0, 0.1635, 0], ["Li", "4a", 0.0659, 0.3153, 0.3617], ["Li", "4a", 0.2109, 0.3316, 0.0769], ["Li", "4a", 0.3545, 0.3285, 0.7753], ["Mg", "4a", 0.2815, 0.1378, 0.4216], ["Ge", "4a", 0.1402, 0.1622, 0.703], ["Ge", "4a", 0.4273, 0.1763, 0.1341], ["S", "4a", 0.036, 0.3317, 0.786], ["S", "4a", 0.107, 0.1436, 0.1698], ["S", "4a", 0.1762, 0.3264, 0.5274], ["S", "4a", 0.2363, 0.1948, 0.8629], ["S", "4a", 0.3288, 0.3228, 0.2313], ["S", "4a", 0.3961, 0.1332, 0.5888], ["S", "4a", 0.4551, 0.3344, 0.9571]], "relaxed_in": "r²SCAN", "starting_structure": "a guess, made by putting other elements into another crystal's structure, and relaxing or resizing it with learned potentials"}, "values": {"filled_shells": {"Ge 4s": {"electrons_per_atom": 1.2, "centre_eV": -9.51, "lower_mark_eV": -13.6, "upper_mark_eV": -6.3}, "Ge 4p": {"electrons_per_atom": 2.2, "centre_eV": null, "lower_mark_eV": null, "upper_mark_eV": -2.5}, "S 3p": {"electrons_per_atom": 4.9, "centre_eV": -1.64, "lower_mark_eV": -4.2, "upper_mark_eV": -0.3}}, "shares_within_0.3_eV_of_the_valence_band_top_percent": {"S 3p": 97, "the rest": 2}, "shares_within_0.3_eV_of_the_conduction_band_bottom_percent": {"S 3p": 45, "Ge 4s": 29, "Ge 4p": 6, "the rest": 20}, "shares_of_the_highest_filled_state_percent": {"S 3p": 98, "the rest": 2}, "shares_of_the_lowest_empty_state_percent": {"S 3p": 45, "Ge 4s": 29, "Ge 4p": 6, "the rest": 20}}, "ground_state": {"method": "r²SCAN", "program": "our DFT code", "energy_above_hull_meV_per_atom": 0, "magnetic_order": "none"}, "notes_on_the_results": {"notes": ["Part of Ge 4p lies far down, among the s bands, which pull its lower mark down to −11.8 eV, and can pull its centre too, which comes out at −5.73 eV, so neither is given as a value."]}, "run_times": {"this_property": ["Our DFT code, r²SCAN single point with density of states (28 atoms, 48 k-points, 486-point k-mesh for the density of states): 3.0 min on 16 vCPUs (Intel Xeon)."]}}